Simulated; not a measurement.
{"property": "segregation of a dopant, solute or vacancy to a planar fault", "host": "AlN", "host_structure": "wurtzite", "fault": "I1 stacking fault on (0 0 0 1)", "guest": "Tl on a site of Al, neutral", "series": ["Guests on sites of Al at the I1 stacking fault on (0 0 0 1) in wurtzite AlN"], "definition": "A segregation energy is that of the cell with the guest at a site, less that with it at the reference, 13.4 Å from the fault's middle. A negative one means that the fault binds the guest. The record is for this charge alone, which needn't be the stable one.", "method": "r²SCAN, with plane waves and PAW, in a fixed periodic cell of 264 sites, in which the faults lie 27 Å apart and the guest 10.8 Å from its images. The learned potential PET-MAD, which knows no charge, relaxed 24 starts, with the guest or its neighbours pushed off each site. r²SCAN relaxed every atom, from each ideal site, shaken and without symmetry. The plane waves faded out smoothly about a cutoff of 510 eV, with Gaussian smearing of 0.01 eV, and energies are taken to zero width. The k-mesh was 2×2×1, shifted off Γ. The DFT code's search for lower electronic states ran on each final structure, and included magnetic ones. HSE06 and PBEsol repeated the main sites as single points on r²SCAN's structures, at 480 and 480 eV. The structures were scaled by 1.002 for PBEsol, which brings the pure host to that functional's own volume. There is no spin–orbit coupling, and no vibration or temperature. Neighbours are listed out to 2.30 Å, or to 1.22 times the nearest one's distance if that is more.", "known_errors": "No segregation energy has been checked against a measurement. Wider or longer cells moved ten guests' energies by 0.003 eV (3%) on average, and at most by 0.019. A search with about three times the starts, and harder shakes, changed one of 32 cases drawn at random by over 0.01 eV: an interstitial H, by 0.08. None of those guests had a lone pair.", "segregation_energy_on_the_site_nearest_the_fault's_middle_eV": {"r2SCAN": -0.129, "HSE06": -0.129, "PBEsol": -0.121}, "agreement": "The methods agree on the sign. They span 0.008, or 6% of their mean size.", "lowest_site_near_the_fault": {"height_ang": 1.55, "segregation_energy_eV": {"r2SCAN": -0.202, "HSE06": -0.197, "PBEsol": -0.195}}, "sites": [{"height_ang": -0.96, "segregation_energy_eV": {"r2SCAN": -0.129, "HSE06": -0.129, "PBEsol": -0.121}, "r2SCAN": {"without_the_guest": {"stacking": "cubic", "neighbours_ang": "3 N at 1.889, 1 N at 1.911", "bader_charge_e": 2.5}, "neighbours_ang": "3 N at 2.159, 1 N at 2.187", "move_off_the_site_ang": 0.03, "bader_charge_e": 1.13, "gap_on_a_mesh_that_misses_the_band_edges_eV": 4.36}}, {"height_ang": 1.55, "segregation_energy_eV": {"r2SCAN": -0.202, "HSE06": -0.197, "PBEsol": -0.195}, "r2SCAN": {"without_the_guest": {"stacking": "hexagonal", "neighbours_ang": "3 N at 1.893, 1 N at 1.898", "bader_charge_e": 2.5}, "neighbours_ang": "3 N at 2.157, 1 N at 2.193", "move_off_the_site_ang": 0.03, "bader_charge_e": 1.1, "gap_on_a_mesh_that_misses_the_band_edges_eV": 4.38}}, {"height_ang": -3.45, "segregation_energy_eV": {"r2SCAN": 0.009}, "r2SCAN": {"without_the_guest": {"stacking": "hexagonal", "neighbours_ang": "3 N at 1.889, 1 N at 1.899", "bader_charge_e": 2.5}, "neighbours_ang": "3 N at 2.159, 1 N at 2.172", "move_off_the_site_ang": 0.02, "bader_charge_e": 1.14, "gap_on_a_mesh_that_misses_the_band_edges_eV": 4.5}}, {"height_ang": 4.04, "segregation_energy_eV": {"r2SCAN": 0.001}, "r2SCAN": {"without_the_guest": {"stacking": "hexagonal", "neighbours_ang": "3 N at 1.889, 1 N at 1.898", "bader_charge_e": 2.5}, "neighbours_ang": "3 N at 2.158, 1 N at 2.177", "move_off_the_site_ang": 0.02, "bader_charge_e": 1.14, "gap_on_a_mesh_that_misses_the_band_edges_eV": 4.31}}, {"height_ang": 11.52, "segregation_energy_eV": {"r2SCAN": 0.0}, "r2SCAN": {"without_the_guest": {"stacking": "hexagonal", "neighbours_ang": "3 N at 1.889, 1 N at 1.898", "bader_charge_e": 2.5}, "neighbours_ang": "3 N at 2.158, 1 N at 2.178", "move_off_the_site_ang": 0.02, "bader_charge_e": 1.14, "gap_on_a_mesh_that_misses_the_band_edges_eV": 4.38}}, {"height_ang": -13.41, "role": "the reference", "stands_at_eV": 0.0, "r2SCAN": {"without_the_guest": {"stacking": "hexagonal", "neighbours_ang": "3 N at 1.889, 1 N at 1.898", "bader_charge_e": 2.5}, "neighbours_ang": "3 N at 2.158, 1 N at 2.178", "move_off_the_site_ang": 0.02, "bader_charge_e": 1.14, "gap_on_a_mesh_that_misses_the_band_edges_eV": 4.4}}], "change_in_the_fault's_energy_for_each_percent_of_those_sites_mJ_per_m2": {"about": "It's an estimate for dilute guests spread at random, with no segregation. One part sums the energies on the 4 atomic planes of Al nearest the fault, and is uncertain by about 0.4, from the reference alone. The other is from the fault's own stress, as each per cent changes the lattice by +0.182%, taken as alike along all axes.", "r2SCAN": -3.4, "its_parts": {"from_the_sites": -6.2, "from_the_lattice": 2.7}}, "relaxation_volume_at_the_reference_from_the_cell's_pressure_r2SCAN_ang3": 11.4, "clean_fault_r2SCAN": {"energy_mJ_per_m2": 105, "expansion_along_the_normal_ang": 0.036, "volume_for_each_site_ang3": 10.42}, "perfect_crystal_r2SCAN": {"space_group": "P6_3mc (186)", "unstrained_cell_to_which_the_indices_refer": {"a_ang": 3.107, "b_ang": 3.107, "c_ang": 4.979, "alpha": 90.0, "beta": 90.0, "gamma": 120.0}, "bulk_modulus_at_fixed_shape_and_sites_GPa": 211, "unstrained_gap_eV": 4.91}, "structures_r2SCAN": {"about": "The atoms are those nearest the guest, in Å from it, with z along the fault's normal.", "cell_ang": [[9.321, -5.382, 0.0], [0.0, 10.763, 0.0], [-1.554, 0.897, 27.42]], "at_a_height_of_-0.96_ang": ["Tl 0.000 0.000 0.000", "N 0.000 2.038 -0.710", "N -1.765 -1.020 -0.710", "N 1.765 -1.019 -0.710", "N 0.001 0.000 2.187", "N 0.000 0.000 -3.100", "Al -1.585 0.915 2.550", "Al 1.586 0.915 2.550", "Al 0.001 -1.832 2.550", "Al 0.000 1.834 -2.576", "Al -1.588 -0.917 -2.576", "Al 1.588 -0.917 -2.576", "Al 1.580 2.741 -0.033", "Al 3.164 -0.002 -0.033", "Al -1.583 -2.739 -0.033", "Al 1.584 -2.739 -0.033", "Al -3.163 -0.002 -0.033", "Al -1.580 2.741 -0.033"], "at_the_reference": ["Tl 0.000 0.000 0.000", "N 1.766 1.020 -0.706", "N 0.000 -2.039 -0.706", "N -1.766 1.020 -0.706", "N 0.000 0.000 2.178", "N 0.000 0.000 -3.093", "Al 1.585 0.915 2.546", "Al 0.000 -1.830 2.546", "Al -1.585 0.915 2.546", "Al 1.588 0.917 -2.567", "Al 0.000 -1.833 -2.567", "Al -1.588 0.917 -2.567", "Al 1.588 2.734 -0.021", "Al 3.161 0.009 -0.021", "Al -1.573 -2.742 -0.021", "Al 1.573 -2.742 -0.021", "Al -3.161 0.009 -0.021", "Al -1.588 2.734 -0.021"]}, "run_times": ["r²SCAN relaxation of the perfect crystal, in the DFT code (4 atoms): 10 s on 8 vCPUs (AMD EPYC).", "r²SCAN relaxation of a fault, with single points of it and of the perfect crystal, in the DFT code (22 atoms): 43 s on 16 vCPUs (AMD EPYC).", "a search of a guest's sites and forms on the learned potential PET-MAD (264 atoms): 180 s on 16 vCPUs (AMD EPYC).", "r²SCAN runs of the wide cell without a guest, in the DFT code, 2 runs (264 atoms): 25 to 72 s each on 16 vCPUs (AMD EPYC, Intel Xeon).", "r²SCAN relaxation and single point of a guest at one site, in the DFT code, 6 runs (264 atoms): 193 to 410 s each on 16 vCPUs (AMD EPYC, Intel Xeon).", "HSE06 single points on r²SCAN's structures, in the DFT code (264 atoms): 2,725 s on 32 vCPUs (AMD EPYC 9755).", "PBEsol search for the perfect crystal's volume, in the DFT code (4 atoms): 4 s on 8 vCPUs (AMD EPYC).", "PBEsol single points on r²SCAN's structures, in the DFT code, 3 runs (264 atoms): 80 to 146 s each on 16 vCPUs (AMD EPYC, Intel Xeon)."]}